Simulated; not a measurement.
{"property": "segregation of a dopant, solute or vacancy to a planar fault", "host": "BN", "host_structure": "zinc-blende", "fault": "intrinsic stacking fault on (1 1 1)", "guest": "Be on a site of B, at a charge of −1", "series": ["Guests on sites of B at the intrinsic stacking fault on (1 1 1) in zinc-blende BN"], "definition": "A segregation energy is that of the cell with the guest at a site, less that with it at the reference, 10.7 Å from the fault's middle. A negative one means that the fault binds the guest. The cell has a uniform background of opposite charge, and no free carriers. The record is for this charge alone, which needn't be the stable one. The fault is polar: in r²SCAN an electron's potential energy steps by +0.083 eV across it, as the height rises towards the cation face. So a negative guest lies 0.083 eV higher anywhere above the fault, until free carriers screen the step. Its energies are shifted to count from the crystal on the other side, with the repeated cell's own field taken out. Every method takes r²SCAN's step, so they agree more than they otherwise would.", "method": "r²SCAN, with plane waves and PAW, in a fixed periodic cell of 264 sites, in which the faults lie 23 Å apart and the guest 8.8 Å from its images. The learned potential PET-MAD, which knows no charge, relaxed 24 starts, with the guest or its neighbours pushed off each site. r²SCAN relaxed every atom, from each ideal site, shaken and without symmetry. The plane waves faded out smoothly about a cutoff of 510 eV, with Gaussian smearing of 0.01 eV, and energies are taken to zero width. The k-mesh was 3×3×1, shifted off Γ. The DFT code's search for lower electronic states ran on each final structure, and included magnetic ones. HSE06 and PBEsol repeated the main sites as single points on r²SCAN's structures, at 480 and 480 eV. The structures were scaled by 0.999 for PBEsol, which brings the pure host to that functional's own volume. There is no spin–orbit coupling, and no vibration or temperature. Neighbours are listed out to 1.91 Å, or to 1.22 times the nearest one's distance if that is more.", "known_errors": "No segregation energy has been checked against a measurement. Wider or longer cells moved ten guests' energies by 0.003 eV (3%) on average, and at most by 0.019. A search with about three times the starts, and harder shakes, changed one of 32 cases drawn at random by over 0.01 eV: an interstitial H, by 0.08. None of those guests had a lone pair.", "segregation_energy_on_the_site_nearest_the_fault's_middle_eV": {"r2SCAN": -0.055, "HSE06": -0.055, "PBEsol": -0.048}, "agreement": "The methods agree on the sign. They span 0.007, or 13% of their mean size.", "sites": [{"height_ang": 0.26, "segregation_energy_eV": {"r2SCAN": -0.055, "HSE06": -0.055, "PBEsol": -0.048}, "r2SCAN": {"without_the_guest": {"stacking": "hexagonal", "neighbours_ang": "3 N at 1.566, 1 N at 1.574", "bader_charge_e": 2.26}, "neighbours_ang": "3 N at 1.657, 1 N at 1.664", "move_off_the_site_ang": 0.01, "bader_charge_e": 1.71, "gap_on_a_mesh_that_misses_the_band_edges_eV": 4.66}}, {"height_ang": -1.84, "segregation_energy_eV": {"r2SCAN": -0.05, "HSE06": -0.055, "PBEsol": -0.049}, "r2SCAN": {"without_the_guest": {"stacking": "hexagonal", "neighbours_ang": "3 N at 1.564, 1 N at 1.575", "bader_charge_e": 2.26}, "neighbours_ang": "3 N at 1.651, 1 N at 1.660", "move_off_the_site_ang": 0.0, "bader_charge_e": 1.7, "gap_on_a_mesh_that_misses_the_band_edges_eV": 4.74}}, {"height_ang": 2.36, "segregation_energy_eV": {"r2SCAN": 0.038}, "r2SCAN": {"without_the_guest": {"stacking": "cubic", "neighbours_ang": "4 N at 1.564", "bader_charge_e": 2.27}, "neighbours_ang": "4 N at 1.654", "move_off_the_site_ang": 0.01, "bader_charge_e": 1.71, "gap_on_a_mesh_that_misses_the_band_edges_eV": 4.67}}, {"height_ang": -3.93, "segregation_energy_eV": {"r2SCAN": -0.001}, "r2SCAN": {"without_the_guest": {"stacking": "cubic", "neighbours_ang": "4 N at 1.563", "bader_charge_e": 2.26}, "neighbours_ang": "4 N at 1.649", "move_off_the_site_ang": 0.01, "bader_charge_e": 1.7, "gap_on_a_mesh_that_misses_the_band_edges_eV": 4.83}}, {"height_ang": -10.18, "segregation_energy_eV": {"r2SCAN": 0.0}, "r2SCAN": {"without_the_guest": {"stacking": "cubic", "neighbours_ang": "4 N at 1.563", "bader_charge_e": 2.26}, "neighbours_ang": "3 N at 1.648, 1 N at 1.653", "move_off_the_site_ang": 0.01, "bader_charge_e": 1.7, "gap_on_a_mesh_that_misses_the_band_edges_eV": 5.07}}, {"height_ang": 10.7, "role": "the reference", "stands_at_eV": 0.082, "r2SCAN": {"without_the_guest": {"stacking": "cubic", "neighbours_ang": "4 N at 1.563", "bader_charge_e": 2.26}, "neighbours_ang": "3 N at 1.648, 1 N at 1.653", "move_off_the_site_ang": 0.01, "bader_charge_e": 1.7, "gap_on_a_mesh_that_misses_the_band_edges_eV": 5.04}}], "clean_fault_r2SCAN": {"energy_mJ_per_m2": 208, "expansion_along_the_normal_ang": 0.037, "volume_for_each_site_ang3": 5.89}, "perfect_crystal_r2SCAN": {"space_group": "F-43m (216)", "unstrained_cell_to_which_the_indices_refer": {"a_ang": 3.61, "b_ang": 3.61, "c_ang": 3.61, "alpha": 90.0, "beta": 90.0, "gamma": 90.0}, "bulk_modulus_at_fixed_shape_and_sites_GPa": 391, "unstrained_gap_eV": 5.0}, "structures_r2SCAN": {"about": "The atoms are those nearest the guest, in Å from it, with z along the fault's normal.", "cell_ang": [[7.657, -4.421, 0.0], [0.0, 8.842, 0.0], [0.0, 0.0, 22.962]], "at_a_height_of_0.26_ang": ["Be 0.000 0.000 0.000", "N -1.352 -0.781 -0.556", "N 0.000 1.561 -0.556", "N 1.352 -0.781 -0.556", "N 0.000 0.000 1.664", "B 1.259 2.217 -0.011", "B 2.550 -0.018 -0.011", "B -1.291 -2.199 -0.011", "B 1.291 -2.199 -0.011", "B -2.550 -0.018 -0.011", "B -1.259 2.217 -0.011", "B -1.289 -0.744 -2.083", "B 0.000 1.489 -2.083", "B 1.289 -0.744 -2.083", "B -1.262 -0.728 2.107", "B 0.000 1.457 2.107", "B 1.262 -0.728 2.107", "N 0.000 0.000 -2.618"], "at_the_reference": ["Be 0.000 0.000 0.000", "N 1.346 0.777 -0.550", "N 0.000 -1.554 -0.550", "N -1.346 0.777 -0.550", "N 0.000 0.000 1.653", "B 1.289 0.744 -2.068", "B -1.261 -0.728 2.091", "B 1.261 -0.728 2.091", "B 0.000 -1.488 -2.068", "B 0.000 1.456 2.091", "B -1.289 0.744 -2.068", "B 1.290 2.198 -0.014", "B 2.549 0.018 -0.014", "B -1.259 -2.216 -0.014", "B 1.259 -2.216 -0.014", "B -2.549 0.018 -0.014", "B -1.290 2.198 -0.014"]}, "run_times": ["r²SCAN relaxation of the perfect crystal, in the DFT code (2 atoms): 6 s on 8 vCPUs (AMD EPYC).", "r²SCAN relaxation of a fault, with single points of it and of the perfect crystal, in the DFT code, 2 runs (22 to 46 atoms): 34 to 106 s each on 16 vCPUs (AMD EPYC).", "a search of a guest's sites and forms on the learned potential PET-MAD (264 atoms): 244 s on 16 vCPUs (Intel Xeon).", "r²SCAN runs of the wide cell without a guest, in the DFT code, 2 runs (264 atoms): 15 to 66 s each on 16 vCPUs (AMD EPYC).", "r²SCAN relaxation and single point of a guest at one site, in the DFT code, 6 runs (264 atoms): 208 to 976 s each on 16 vCPUs (AMD EPYC, Intel Xeon).", "HSE06 single points on r²SCAN's structures, in the DFT code (264 atoms): 51 s on one H100.", "PBEsol search for the perfect crystal's volume, in the DFT code (2 atoms): 4 s on 8 vCPUs (AMD EPYC).", "PBEsol single points on r²SCAN's structures, in the DFT code, 3 runs (264 atoms): 64 to 420 s each on 16 vCPUs (AMD EPYC, AMD EPYC 9755, Intel Xeon)."]}